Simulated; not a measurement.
{"title": "Ordered monolayers of R–SO₃H (R = octadecyl) on bare rutile SnO₂(110)", "method": "Plane-wave PAW DFT in VASP 6.6.1, at 0 K with no vibrations. rev-vdW-DF2 relaxed the structures, and r²SCAN+rVV10, optB88-vdW and BEEF-vdW are single points on those. The three vdW-DFs use VASP's recommended PAW datasets at 500 eV, and r²SCAN+rVV10 harder ones at 600 eV. The single points have real-space projectors, a dipole correction and on a metal a finer mesh of k-points than the relaxations. Smearing is Gaussian, of 0.15 eV on a metal and otherwise 0.03, and energies are extrapolated to none. At each density, rigid molecules with extended chains were packed from random starts, the learned potential PET-MAD-S with D3 relaxed and varied the best of those, and DFT relaxed the lowest few. The free molecule is the lowest of up to four conformers, with its chain extended. A second search on the potential began from the lowest arrangements of the heads and their protons that it had found with ethyl tails.", "known_errors": "This kind of calculation missed our marks against measured monolayers, each of which was compared at its measured density, or else at the one with the lowest energy per molecule. For 33 layers the change of work function was off by 0.5 to 0.6 eV (69 to 87%, by the functional), mostly too negative, which is about as poor as guessing one value. Only 8 of those were measured from a clean face, and there rev-vdW-DF2 was off by 0.4 eV (56%). The tilts of 22 were off by 23° (109%), mostly too large. The thicknesses of 13 were off by 18%, and the densities of 18 by 19%, both mostly too small. The energies are unchecked. A second, harder search of 55 random layers found a packing over 0.1 eV lower for 3 of them, by up to 0.3 eV (16%). It moved their changes of work function, which depend strongly on the packing, by about 0.14 eV (12%) on average, and by up to 1.6 eV. Finer k-points moved 16 layers' energies by at most 0.02 eV (0.3% on average). The layer is a perfect crystal with at most three molecules in its cell, on a flat face. So small a cell can space the heads unevenly, which overstates a layer's crowding. A real layer has disordered chains, domains and pinholes, and may rebuild the face, as thiolates do on Cu, Ag and Au by binding adatoms. The search started from the stated form of the head, with acidic protons free to move, so another form may be lower. No barrier to forming the layer, or to its falling apart, was calculated. The energies leave out the entropy that a gas loses on binding, and any solvent, so they don't by themselves say which density forms. ", "face": {"name": "bare rutile SnO₂(110)", "made": "The slab was cut from the bulk crystal, with 4 trilayers, of which the lowest 2 are held. Its back is bare and relaxed. It keeps the lattice constants of r²SCAN+rVV10, and was relaxed again in each layer's own cell.", "caveat": "Binding on this face changes with the number of layers. On the bare slab, split water is bound about 0.1 eV (6%) more weakly than with five or six."}, "molecule": {"formula": "C₁₈H₃₈O₃S", "smiles": "OS(=O)(=O)CCCCCCCCCCCCCCCCCC", "R": "octadecyl"}, "equation": "R–SO₃H → RSO₃* + H*", "notation": "* marks what is on the face, and a negative energy is downhill from the clean face and the gas. The H* is on one of the face's anions. A tilt is from the face's normal, and the thickness runs from the clean face's highest atom to each molecule's highest, both other than H, and is averaged over the cell's molecules. The change of work function is that of the vacuum level over the face, against that under the slab. It leaves out band bending.", "layers": [{"molecules_per_nm²": 4.66, "area_per_molecule_Å²": 21.5, "molecules_in_the_cell": 2, "k_points": "3×3", "energy_of_the_equation_per_molecule_eV": {"rev-vdW-DF2": -3.54, "r²SCAN+rVV10": -3.87, "optB88-vdW": -4.3, "BEEF-vdW": -2.78}, "energy_per_area_in_rev-vdW-DF2_eV_per_nm²": -16.5, "change_of_work_function_eV": {"rev-vdW-DF2": -1.26, "r²SCAN+rVV10": -1.25, "optB88-vdW": -1.25, "BEEF-vdW": -1.14}, "tilt_of_each_tail_degrees": [38, 37], "thickness_Å": 20.9, "gauche_bonds_within_the_cell's_tails": 0, "each_molecule's_bonds_to_the_face_Å": ["none", "O–Sn 2.15, O–Sn 2.17"], "packings_relaxed_with_the_potential": 479, "DFT's_other_packings_above_it_eV_per_molecule": [0.0, 0.25], "notes_on_the_results": {"doubts": ["Not every molecule has a bond to the face, going by distances."]}}, {"molecules_per_nm²": 3.11, "area_per_molecule_Å²": 32.2, "molecules_in_the_cell": 2, "k_points": "2×3", "energy_of_the_equation_per_molecule_eV": {"rev-vdW-DF2": -4.03, "r²SCAN+rVV10": -4.47, "optB88-vdW": -4.81, "BEEF-vdW": -3.3}, "energy_per_area_in_rev-vdW-DF2_eV_per_nm²": -12.5, "change_of_work_function_eV": {"rev-vdW-DF2": -1.26, "r²SCAN+rVV10": -1.29, "optB88-vdW": -1.26, "BEEF-vdW": -1.19}, "tilt_of_each_tail_degrees": [58, 59], "thickness_Å": 14.1, "gauche_bonds_within_the_cell's_tails": 0, "each_molecule's_bonds_to_the_face_Å": ["O–Sn 2.13, O–Sn 2.19", "O–Sn 2.12"], "packings_relaxed_with_the_potential": 476, "DFT's_other_packings_above_it_eV_per_molecule": [0.0, 0.06]}, {"molecules_per_nm²": 2.33, "area_per_molecule_Å²": 42.9, "molecules_in_the_cell": 1, "k_points": "3×3", "energy_of_the_equation_per_molecule_eV": {"rev-vdW-DF2": -4.3, "r²SCAN+rVV10": -4.77, "optB88-vdW": -5.05, "BEEF-vdW": -3.79}, "energy_per_area_in_rev-vdW-DF2_eV_per_nm²": -10.0, "change_of_work_function_eV": {"rev-vdW-DF2": -1.19, "r²SCAN+rVV10": -1.22, "optB88-vdW": -1.19, "BEEF-vdW": -1.14}, "tilt_of_each_tail_degrees": [65], "thickness_Å": 11.6, "gauche_bonds_within_the_cell's_tails": 0, "each_molecule's_bonds_to_the_face_Å": ["O–Sn 2.15, O–Sn 2.20"], "packings_relaxed_with_the_potential": 240, "DFT's_other_packings_above_it_eV_per_molecule": [0.02, 0.03]}], "between_the_densities": {"molecules_per_nm²_with_the_lowest_energy_per_molecule": {"rev-vdW-DF2": 2.33, "r²SCAN+rVV10": 2.33, "optB88-vdW": 2.33, "BEEF-vdW": 2.33}, "one_density_is_within_0.05_eV_of_the_lowest_in_every_method": true, "energy_of_each_added_molecule_eV": {"from 2.33 to 3.11 per nm²": {"rev-vdW-DF2": -3.2, "r²SCAN+rVV10": -3.6, "optB88-vdW": -4.1, "BEEF-vdW": -1.8}, "from 3.11 to 4.66 per nm²": {"rev-vdW-DF2": -2.6, "r²SCAN+rVV10": -2.7, "optB88-vdW": -3.3, "BEEF-vdW": -1.8}}, "note": "An added molecule's energy is a small difference between two layers, which magnifies their errors several times."}, "structure_of_one_layer": {"molecules_per_nm²": 3.11, "cell_Å": [[-9.087, 1.833, 0.0], [1.224, -7.332, 0.0], [0.0, 0.0, 60.0]], "atoms_Å": ["O -4.55 0.92 1.00 held", "Sn -2.62 -1.83 2.57 held", "Sn -2.01 -5.50 2.16 held", "O -2.03 0.10 2.29 held", "O -3.22 -3.77 2.29 held", "O -4.55 0.92 3.62 held", "O -2.62 -1.83 4.56 held", "Sn -4.55 0.92 5.63 held", "Sn -3.93 -2.75 5.90 held", "O -2.76 -4.42 5.74 held", "O -1.26 -6.58 5.75 held", "O -2.62 -1.83 7.17 held", "O -4.55 0.93 7.76", "Sn -2.63 -1.82 9.27", "Sn -2.01 -5.48 9.09", "O -2.06 0.16 9.20", "O -3.19 -3.80 9.20", "O -4.53 0.92 10.41", "O -0.05 0.10 11.33", "Sn -4.59 0.97 12.46", "Sn -4.00 -2.76 12.68", "O -2.77 -4.40 12.50", "O -1.31 -6.53 12.70", "O -2.64 -1.81 14.02", "O -0.70 -4.58 1.00 held", "Sn -0.00 -0.00 2.57 held", "Sn 0.61 -3.67 2.16 held", "O -7.27 -3.56 2.29 held", "O -0.60 -1.94 2.29 held", "O -0.70 -4.58 3.62 held", "O -0.00 0.00 4.56 held", "Sn -0.70 -4.58 5.63 held", "Sn -1.31 -0.92 5.90 held", "O -0.14 -2.59 5.74 held", "O -7.72 -2.91 5.75 held", "O -0.00 -0.00 7.17 held", "O -0.71 -4.56 7.77", "Sn -0.01 0.01 9.26", "Sn 0.60 -3.66 9.10", "O -7.31 -3.51 9.15", "O -0.57 -1.97 9.23", "O -0.69 -4.59 10.47", "O -5.29 -3.61 11.26", "Sn -0.73 -4.54 12.55", "Sn -1.33 -0.87 12.63", "O -0.14 -2.55 12.63", "O -7.77 -2.85 12.70", "O 0.04 -0.06 13.98", "O -7.17 -0.92 1.00 held", "Sn -5.24 -3.67 2.57 held", "Sn -5.86 -0.00 2.16 held", "O -4.65 -1.73 2.29 held", "O -5.84 -5.60 2.29 held", "O -7.17 -0.92 3.62 held", "O -5.24 -3.67 4.56 held", "Sn -7.17 -0.92 5.63 held", "Sn -6.56 -4.58 5.90 held", "O -6.61 1.08 5.74 held", "O -5.10 -1.08 5.75 held", "O -5.24 -3.67 7.17 held", "O -7.18 -0.91 7.77", "Sn -5.25 -3.65 9.24", "Sn -5.87 0.01 9.08", "O -4.68 -1.67 9.16", "O -5.82 -5.65 9.19", "O -7.17 -0.94 10.44", "O -2.64 -1.83 11.35", "Sn -7.16 -0.89 12.52", "Sn -6.53 -4.53 12.67", "O -6.65 1.09 12.39", "O -5.10 -1.02 12.51", "O -5.25 -3.67 13.95", "O -4.78 -0.99 16.02", "S -5.67 -0.02 15.42", "O -4.91 0.97 14.57", "O -6.82 -0.66 14.67", "C -6.52 1.00 16.62", "C -5.74 2.15 17.25", "C -6.72 3.01 18.05", "C -6.07 4.23 18.71", "C -7.10 5.13 19.39", "C -6.53 6.39 20.02", "C -7.58 7.26 20.72", "C -7.02 8.53 21.34", "C -8.06 9.39 22.06", "C -7.48 10.66 22.67", "C -8.51 11.52 23.40", "C -7.93 12.80 24.00", "C -8.96 13.66 24.73", "C -8.39 14.93 25.35", "C -9.43 15.76 26.10", "C -8.88 17.04 26.72", "C -9.95 17.87 27.44", "C -9.42 19.17 28.04", "H -6.89 0.28 17.38", "H -7.39 1.38 16.05", "H -5.28 2.75 16.45", "H -4.93 1.77 17.89", "H -7.22 2.40 18.82", "H -7.52 3.36 17.37", "H -5.32 3.90 19.45", "H -5.53 4.82 17.94", "H -7.86 5.42 18.64", "H -7.65 4.55 20.16", "H -5.75 6.12 20.76", "H -6.01 6.99 19.25", "H -8.09 6.66 21.50", "H -8.37 7.53 19.99", "H -6.52 9.13 20.56", "H -6.22 8.26 22.06", "H -8.55 8.79 22.85", "H -8.86 9.66 21.34", "H -6.67 10.39 23.38", "H -6.99 11.27 21.88", "H -8.99 10.92 24.20", "H -9.33 11.79 22.70", "H -7.11 12.53 24.71", "H -7.45 13.40 23.21", "H -9.45 13.05 25.52", "H -9.77 13.93 24.03", "H -7.56 14.66 26.05", "H -7.92 15.55 24.56", "H -9.89 15.13 26.90", "H -10.25 16.01 25.41", "H -8.41 17.66 25.94", "H -8.07 16.79 27.44", "H -10.76 18.11 26.72", "H -10.43 17.26 28.23", "H -8.95 19.80 27.27", "H -8.65 18.96 28.81", "H -10.22 19.76 28.51", "O -10.07 -2.57 14.66", "S -9.58 -3.15 15.97", "O -10.62 -3.90 16.64", "O -8.31 -3.88 15.79", "C -9.15 -1.71 16.92", "C -10.34 -0.91 17.44", "C -9.84 0.39 18.08", "C -10.90 1.19 18.83", "C -10.32 2.46 19.44", "C -11.35 3.35 20.14", "C -10.75 4.61 20.74", "C -11.77 5.49 21.46", "C -11.18 6.77 22.06", "C -12.21 7.63 22.78", "C -11.63 8.92 23.38", "C -12.67 9.77 24.11", "C -12.09 11.05 24.72", "C -13.12 11.90 25.46", "C -12.54 13.17 26.07", "C -13.57 14.02 26.81", "C -12.98 15.31 27.39", "C -14.01 16.17 28.13", "H -8.51 -1.12 16.24", "H -8.53 -2.09 17.75", "H -10.89 -1.52 18.18", "H -11.04 -0.68 16.62", "H -9.40 1.03 17.30", "H -9.02 0.15 18.79", "H -11.72 1.46 18.13", "H -11.35 0.56 19.62", "H -9.53 2.19 20.16", "H -9.81 3.04 18.64", "H -12.14 3.62 19.41", "H -11.86 2.77 20.93", "H -10.25 5.21 19.95", "H -9.94 4.33 21.45", "H -12.25 4.91 22.27", "H -12.58 5.76 20.76", "H -10.70 7.36 21.25", "H -10.36 6.50 22.76", "H -13.02 7.89 22.08", "H -12.68 7.04 23.59", "H -11.16 9.51 22.58", "H -10.81 8.66 24.08", "H -13.48 10.03 23.40", "H -13.14 9.17 24.90", "H -11.62 11.65 23.92", "H -11.27 10.78 25.41", "H -13.94 12.17 24.76", "H -13.59 11.29 26.25", "H -12.06 13.77 25.27", "H -11.72 12.90 26.77", "H -14.02 13.43 27.62", "H -14.39 14.28 26.12", "H -12.15 15.06 28.08", "H -12.53 15.90 26.57", "H -14.45 15.62 28.98", "H -14.84 16.45 27.46", "H -13.57 17.10 28.52", "H -3.10 -1.33 14.76", "H -0.26 0.57 14.74"]}, "run_times": ["rev-vdW-DF2 relaxation of a molecule in VASP, with the learned potential PET-MAD-S choosing the steps, 3 runs (60 atoms): 833 to 1,070 s each on 32 vCPUs (AMD EPYC).", "single points of a molecule in VASP, in rev-vdW-DF2, optB88-vdW, BEEF-vdW (60 atoms): 626 s on 32 vCPUs (AMD EPYC).", "single points of a molecule in VASP, in r²SCAN+rVV10 (60 atoms): 760 s on 32 vCPUs (AMD EPYC).", "search over packings with the learned potential PET-MAD-S and D3, 12 runs (72 to 192 atoms): 797 to 2,860 s each on 32 vCPUs (AMD EPYC, Intel Xeon).", "rev-vdW-DF2 relaxation in VASP, with the learned potential PET-MAD-S choosing the steps, 12 runs (72 to 192 atoms): 897 to 4,600 s each on 32 vCPUs (AMD EPYC, Intel Xeon).", "rev-vdW-DF2 relaxation in VASP, with the learned potential PET-MAD-S choosing the steps, 4 runs (48 atoms): 809 to 1,652 s each on 16 vCPUs (AMD EPYC, Intel Xeon).", "single points in VASP, in rev-vdW-DF2, optB88-vdW, BEEF-vdW, 4 runs (72 to 192 atoms): 827 to 4,031 s each on 32 vCPUs (AMD EPYC).", "single points in VASP, in r²SCAN+rVV10, 5 runs (48 to 192 atoms): 1,484 to 5,157 s each on 32 vCPUs (AMD EPYC, Intel Xeon).", "single points in VASP, in rev-vdW-DF2, with spin, 3 runs (108 to 192 atoms): 1,138 to 2,574 s each on 32 vCPUs (AMD EPYC).", "single points in VASP, in rev-vdW-DF2, optB88-vdW, BEEF-vdW (48 atoms): 1,646 s on 16 vCPUs (AMD EPYC).", "search over packings with the learned potential PET-MAD-S and D3, 6 runs (60 to 108 atoms): 226 to 609 s each on 16 vCPUs (AMD EPYC, Intel Xeon)."]}